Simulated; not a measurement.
{"formula": "FrGa3", "space_group": "I-4m2", "property": "elastic stiffness", "method": {"name": "r²SCAN, from the stresses under strains of about 1% with the atoms relaxed, at 0 K", "program": "dft", "known_error": "In our tests of r²SCAN on semiconductors and insulators without moments, the bulk modulus was typically 6% from the measured one (167 crystals), and the shear modulus 4%, mostly too high (57)."}, "notes": ["The constants are the independent ones, in Voigt's notation, with x along a and y in the plane of a and b.", "The first three moduli are a polycrystal's, as Hill's means of Reuss's and Voigt's bounds, and they give the sound speeds and the Debye temperature. The hydrostatic bulk modulus is a single crystal's, in the limit of zero pressure. The minimum conductivity is Cahill's estimate of what vibrations alone would carry in the same solid fully disordered, at high temperature, and isn't the crystal's.", "An elastically stable crystal can still have unstable vibrations.", "The values leave out spin–orbit coupling.", "The remaining notes are on the crystal's structure and ground state.", "Nearly all the compounds of Fr from which the hull is built are copies of like elements' compounds, so a missing competing phase is likelier than usual."], "caution": "The crystal's structure or ground state is in some doubt; see the notes after the results.", "structure": {"cell": {"a": 6.473, "c": 15.465}, "sites": [["Fr", "2a", 0, 0, 0], ["Fr", "4f", 0, 0.5, 0.1278], ["Ga", "2b", 0, 0, 0.5], ["Ga", "8i", 0.2101, 0, 0.2263], ["Ga", "8i", 0.3086, 0, 0.388]], "relaxed_in": "r²SCAN", "starting_structure": "a guess, made by putting other elements into another crystal's structure, with its cell estimated from like compounds, by learned potentials and a fit to DFT's volumes"}, "values": {"bulk_modulus_GPa": 34.2, "shear_modulus_GPa": 29.1, "young_modulus_GPa": 68.0, "poisson_ratio": 0.17, "elastically_stable": true, "elastic_constants_GPa": {"C11": 79.7, "C12": 7.6, "C13": 11.3, "C33": 88.6, "C44": 30.0, "C66": 17.9}, "density_g_per_cm3": 6.64, "hydrostatic_bulk_modulus_GPa": 34.1, "bulk_modulus_bounds_GPa": [34.1, 34.3], "shear_modulus_bounds_GPa": [28.1, 30.1], "universal_anisotropy_index": 0.35, "bulk_over_shear_modulus": 1.17, "young_moduli_along_x_y_z_GPa": [77.8, 77.8, 85.7], "linear_compressibilities_along_x_y_z_per_TPa": [10.3, 10.3, 8.65], "longitudinal_sound_speed_km_per_s": 3.31, "transverse_sound_speed_km_per_s": 2.09, "mean_sound_speed_km_per_s": 2.3, "debye_temperature_K": 229, "minimum_lattice_thermal_conductivity_W_per_m_K": 0.46}, "ground_state": {"method": "r²SCAN", "program": "dft", "energy_above_hull_meV_per_atom": 0, "magnetic_order": "none"}, "notes_on_the_results": {"notes": ["The remaining notes are on the crystal's structure and ground state.", "In r²SCAN, a gap as narrow as this crystal's is often half the real one, or less."]}, "run_times": {"this_property": ["r²SCAN relaxation in a fixed cell for the elastic constants, 4 runs (12 atoms, 11×11×11 k-mesh): from 4.4 min (4 steps) to 13 min (5 steps) on 16 vCPUs (Intel Xeon), summing to 31 min."]}}